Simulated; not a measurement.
{"formula": "TaRu6In5", "space_group": "Cmmm", "property": "Bader charges", "method": {"name": "r²SCAN, with Bader's analysis of the density", "program": "our DFT code", "known_error": "In our tests on over 100 crystals, our DFT code's and VASP's mean charges of an element differed by 0.01 e in the median, and by about 0.3 e at most, in perchlorates, where our DFT code's match a calculation with all the electrons."}, "notes": ["A Bader charge is not an oxidation state: in a salt it's usually smaller, and in an alloy it also counts how the atoms share the space.", "Our own script averages the atoms' charges, and gives any maximum of the density on a bond between two like atoms of a non-metal or metalloid to those atoms.", "Electrons between the atoms, as in an electride, count as an atom's unless the density has a maximum there.", "The values leave out spin–orbit coupling."], "values": {"mean_charges_e": {"Ta": 1.43, "Ru": -0.7, "In": 0.55}, "mean_basin_volumes_Å3": {"Ta": 13.2, "Ru": 17.9, "In": 14.8}}, "structure": {"cell": {"a": 4.504, "b": 13.506, "c": 6.401}, "sites": [["Ta", "2a", 0, 0, 0], ["Ru", "4l", 0, 0.5, 0.2439], ["Ru", "8n", 0, 0.1635, 0.2456], ["In", "2d", 0, 0, 0.5], ["In", "4i", 0, 0.3335, 0], ["In", "4j", 0, 0.3332, 0.5]], "relaxed_in": "r²SCAN", "starting_structure": "a guess, made by putting other elements into a known structure and scaling its cell"}, "ground_state": {"method": "r²SCAN", "program": "our DFT code", "energy_above_hull_meV_per_atom": 105, "magnetic_order": "none"}, "run_times": {"this_property": ["Our DFT code, r²SCAN single point with Bader charges (12 atoms, 480 k-points): 21 s on 16 vCPUs (AMD EPYC)."]}}